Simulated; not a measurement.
{"formula": "Na6IrO6", "space_group": "R-3", "property": "orbital make-up of the electronic states", "method": {"name": "r²SCAN, with Löwdin's projections of the states", "program": "our DFT code", "known_error": "In our tests on 61 crystals, our DFT code and VASP agreed within 0.05 eV on a centre and 1 point on a share nine times in ten, but another choice of orbitals often changes a share by 10 to 60% of itself, and typically moves a centre by 0.1 eV, or by 0.3 for an early metal's d and 0.7 for a metal's p."}, "notes": ["Our DFT code projects the states on free atoms' orbitals, made orthogonal by Löwdin's method, and our own script averages over energy, so counts and shares are approximate.", "A shell's centre is the mean energy of the middle 80% of its filled states, over all its element's atoms, and its marks are the means around their 10% and 90% points. Its count includes its share of the bonds, so a formally empty shell has one too.", "What a shell has below the lowest energy that is counted, as in the 2s bands of N, O and F, is left out, so its count can be short.", "Energies are from the valence-band top, and states are counted down to −12 eV. A shell may have gaps between its marks, so its centre is a mean and needn't be a level. Weight in a distant band can pull a mark far out, and the centre too.", "The shares of the highest filled and the lowest empty state are means over any states that are degenerate with them. Those within 0.3 eV can differ, since a flatter band nearby can outweigh that state.", "The rest of the states lies in shells that aren't named, such as most elements' outer s, or in no orbital, as between the atoms. Most metals' empty p shells aren't projected on, so their neighbours' counts and shares take in part of that weight.", "These states are calculated without spin–orbit coupling, which would split Ir 5d.", "The remaining notes are on the crystal's structure and ground state.", "With spin–orbit coupling a gap in r²SCAN is usually too narrow, so it needn't be nearer the real one than the gap without.", "The magnetic orders were compared without spin–orbit coupling, which is strong on Ir, and can change which is lowest.", "r²SCAN can choose the wrong magnetic order, or give one to a crystal that really has none."], "caution": "The crystal's structure or ground state is in some doubt; see the notes after the results.", "values": {"filled_shells": {"Ir 5d": {"electrons_per_atom": 6.1, "centre_eV": -4.68, "lower_mark_eV": -5.7, "upper_mark_eV": -0.1}, "O 2p": {"electrons_per_atom": 5.1, "centre_eV": -2.12, "lower_mark_eV": -5.1, "upper_mark_eV": -0.6}}, "shares_within_0.3_eV_of_the_valence_band_top_percent": {"O 2p": 60, "Ir 5d": 34, "the rest": 6}, "shares_within_0.3_eV_of_the_conduction_band_bottom_percent": {"Ir 5d": 49, "O 2p": 44, "the rest": 7}, "shares_of_the_highest_filled_state_percent": {"O 2p": 64, "Ir 5d": 33, "the rest": 4}, "shares_of_the_lowest_empty_state_percent": {"Ir 5d": 50, "O 2p": 38, "the rest": 13}}, "structure": {"cell": {"a": 8.842, "c": 7.336}, "sites": [["Na", "18f", 0.0483, 0.2617, 0.6696], ["Ir", "3a", 0, 0, 0], ["O", "18f", 0.0448, 0.1982, 0.1567]], "relaxed_in": "r²SCAN", "starting_structure": "a guess, made by putting other elements into another crystal's structure, and relaxing or resizing it with learned potentials"}, "ground_state": {"method": "r²SCAN", "program": "our DFT code", "energy_above_hull_meV_per_atom": 0, "magnetic_order": "antiferromagnetic"}, "notes_on_the_results": {"notes": ["The remaining notes are on the crystal's structure and ground state.", "Without a U, the gap in r²SCAN of a compound with moments on an open d shell can be several times too narrow."]}, "run_times": {"this_property": ["Our DFT code, r²SCAN single point with density of states (26 atoms, 4×4×4 k-mesh, 8×8×8 k-mesh for the density of states, spin-polarised): 45 s on 16 vCPUs (Intel Xeon)."]}}